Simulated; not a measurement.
{"reaction": "Si(CH3)3(N(CH3)2) + CH3OH → Si(CH3)2(N(CH3)2)(OCH3) + CH4", "what": "Protolysis in the gas: the CH3O of CH3OH takes the place of CH3 on Si, and that leaves with its H.", "about": "One reaction of two uncharged molecules in the gas. The first is a precursor for atomic layer or chemical vapour deposition, a fragment of one or the product of its earlier exchanges, and the other a co-reactant, etchant, by-product or radical that it may meet. Such reactions run where doses overlap, and are only analogues of those on a surface. The reaction was listed by rule, so the same pair may react faster in another way, and its molecules may never have been made. Each is taken as a monomer, though some, such as BH3 and many of Al's, dimerise. Formulas show which atoms are joined, and no multiple bonds.", "method": {"program": "PySCF 2.15.1, in Gaussian basis sets with density fitting. Elements beyond Kr have scalar-relativistic core potentials, and lighter ones no relativity.", "search": "The learned potential OrbMol-v2 searched each molecule's shapes, conformers and spins. It sought the path from random guesses with the bonds half made, and by drawing the free molecules together, and followed each saddle down on both sides. Isomers of one complex are taken to interconvert freely.", "structures": "The lowest few forms of each molecule and the lowest path's saddles were relaxed in ωB97X-D3(BJ), in def2-TZVP with def2-SVP on C and H. So were that path's intermediates, and the reactants' complex and the deepest one where the potential binds them by over 34 kJ/mol, in one whole spin. That functional also gave the harmonic vibrations (by finite differences), the dipoles, the Mayer bond orders and the Hirshfeld charges, whose free atoms are spherical, spin-restricted Hartree–Fock ones.", "energies": "Single points on those structures in def2-TZVPD, with no counterpoise correction. ωB97M-V is the main method, and each molecule has the spin that is lowest in it. Open shells are unrestricted, and so is a singlet saddle, pair's complex or molecule with a partly filled d shell, where ωB97X-D3(BJ) finds that lower. Those states were tested for stability only in that functional, from which the others start. The d⁰ molecules of Cr, Ru and Os were tested too, unless a doubt says otherwise, but are taken as open shells only where all four functionals prefer that by 8 kJ/mol or more, since exact exchange favours it. Other singlet molecules are restricted and untested. r²SCAN has no exact exchange, and usually puts barriers too low. Spin–orbit coupling is left out, but for the levels of free O, OH and halogen atoms, which are from separate first-order PBE0 runs in our DFT code.", "CCSD(T)": "On restricted Hartree–Fock orbitals with a frozen core, in def2-TZVPP, plus MP2's change on going to def2-QZVPP. It isn't extrapolated to a complete basis. Transition metals' outer s and p shells, and the d shells of Ga to Br and In to I, are correlated in these valence bases with no counterpoise correction, which overbinds their saddles and complexes (by up to 26 kJ/mol, or 39%, in a few tests in MP2).", "thermal_terms": "Ideal gases at 1 bar, of rigid rotors with unscaled harmonic vibrations, each in one conformer. The entropy of modes under about 100 cm⁻¹ is damped by Grimme's formula. All the methods share these terms.", "rates": "Transition-state theory from the free reactants over each saddle, with Eckart's tunnelling. That is in series with their meeting, as hard spheres 5 Å across, and with the products' parting, by detailed balance with such a meeting (or for a single product, with its falling apart at kT/h). They're forward rates, in the limit of high pressure, with any complex in a steady state. An error of 10 kJ/mol changes one eightfold at 300 °C. The shared entropies' error can be tenfold too, and isn't in the spread."}, "known_errors": ["Against measurements on small molecules, ωB97M-V missed three of our five marks. Its reaction enthalpies are off by 7 kJ/mol on average (8%) in 27 cases with no transition metal, which passed, and by 20 (24%) in 14 with one, which missed. Its 16 rates of abstraction are off threefold on average, which passed. Its 12 other rates are off twentyfold, and their changes between like cases by 106%, which missed. The worst are its only two of transition metals: Ti(NMe2)4 with NH3 is ten million times too slow, for no known reason, and Fe(CO)4 with H2, which changes spin, 20,000 times too fast. Its 20 activation energies are off by 7 kJ/mol (42%), which missed. In that order CCSD(T), which lacks that Ti case, is off by 6%, 16%, elevenfold, eightfold and 21%. Four more cases have no calculated rate. Nearly all the rates are of silanes and germanes, and none is of Mo, W, Ru, Rh or Ir, nor of an exchange between centres, a silylation, an addition to an oxo or a transfer of O.", "In 47 random cases with a rate, most of them small, a separate search from other random starts gave one over ten times higher in 1 (2%), by 300,000 times, and over ten times lower in 2.", "DFT refines only the potential's lowest saddle for a stage, unless that fails. "], "molecules": {"Si(CH3)3(N(CH3)2)": {"spin": "singlet", "reacting_bonds": ["Si–C 1.87 Å, order 1.13"], "charges_e": ["Si +0.41"], "dipole_D": 0.31, "symmetry_number": 1}, "CH3OH": {"spin": "singlet", "reacting_bonds": ["H–O 0.96 Å, order 0.98"], "dipole_D": 1.78, "symmetry_number": 1}, "Si(CH3)2(N(CH3)2)(OCH3)": {"spin": "singlet", "reacting_bonds": ["Si–O 1.66 Å, order 1.13"], "charges_e": ["Si +0.45"], "dipole_D": 1.32, "symmetry_number": 1}, "CH4": {"spin": "singlet", "reacting_bonds": ["H–C 1.10 Å, order 1.00"], "dipole_D": 0.0, "symmetry_number": 12}}, "reaction_enthalpy_at_298_K_kJ_mol": {"ωB97M-V": -120.9, "PW6B95-D3(BJ)": -122.5, "PBE0-D3(BJ)": -113.6, "r²SCAN-D4": -123.5, "CCSD(T)": -121.2, "range": "9.9 kJ/mol, 8% of their mean size", "signs": "agree"}, "of_which_zero_point_kJ_mol": -1.5, "reaction_entropy_at_298_K_J_mol_K": -19.2, "ωB97M-V_reaction_free_energy_at_1_bar_kJ_mol": {"100 °C": -113.3, "200 °C": -110.6, "300 °C": -107.8, "400 °C": -104.8}, "paths": [{"whole_spin": "singlet", "tries": 176, "path": "The lowest found. A lower one may exist.", "stages": [{"saddle_between": "the reactants' complex and the products' complex, by descents on the potential, whose saddle is like this one", "imaginary_mode_cm-1": "989i", "enthalpy_over_the_free_reactants_at_298_K_kJ_mol": {"ωB97M-V": 172.0, "PW6B95-D3(BJ)": 173.2, "PBE0-D3(BJ)": 169.6, "r²SCAN-D4": 160.5, "range": "12.7 kJ/mol, 8% of their mean size", "signs": "agree"}, "of_which_zero_point_kJ_mol": -2.0, "entropy_at_298_K_J_mol_K": -181.1, "parting": ["Si–C 2.30 Å, order 0.62", "H–O 1.11 Å, order 0.55"], "forming": ["Si–O 1.97 Å, order 0.54", "H–C 1.48 Å, order 0.38"], "charge_on_the_first_reactants_atoms_e": -0.06, "structure_Å": "C 0.00 0.00 0.00; H -0.56 0.48 0.83; H 1.01 0.44 0.00; H -0.49 0.29 -0.94; N 0.06 -1.44 0.13; C 0.71 -1.85 1.35; H 0.21 -1.42 2.25; H 0.71 -2.94 1.46; H 1.77 -1.51 1.39; Si -0.76 -2.46 -1.03; C 0.10 -4.10 -0.66; H -0.04 -4.79 -1.50; H -0.31 -4.60 0.24; H 1.17 -3.95 -0.50; C -2.49 -3.80 -1.74; H -2.56 -4.63 -1.02; H -3.53 -3.60 -2.09; H -1.95 -4.14 -2.63; C -0.38 -1.81 -2.74; H -1.22 -1.23 -3.15; H 0.51 -1.17 -2.73; H -0.19 -2.65 -3.43; C -2.92 -1.49 0.63; H -3.88 -0.95 0.67; H -3.08 -2.52 0.98; H -2.20 -1.00 1.30; O -2.43 -1.47 -0.70; H -2.69 -2.43 -1.21"}]}], "rates": {"°C": [100, 200, 300, 400], "log10_rate_constant_cm3_per_molecule_and_s": {"ωB97M-V": [-39.7, -34.6, -31.2, -28.7], "PW6B95-D3(BJ)": [-39.9, -34.7, -31.3, -28.8], "PBE0-D3(BJ)": [-39.3, -34.3, -30.9, -28.5], "r²SCAN-D4": [-38.1, -33.3, -30.1, -27.8], "range": [1.8, 1.4, 1.2, 1.0]}, "ωB97M-V_log10_chance_per_collision": [-30.3, -25.3, -21.9, -19.5], "ωB97M-V_limited_at_300_°C_by": "a saddle", "ωB97M-V_tunnelling_factor_at_the_highest_saddle": [2.0, 1.5, 1.3, 1.2]}, "run_times": ["search over shapes, conformers and spins, with the learned potential OrbMol-v2, 4 runs (5 to 23 atoms): 9 to 85 s each on 4 vCPUs (AMD EPYC, Intel Xeon).", "ωB97X-D3(BJ) relaxations and vibrations, and single points in four functionals, in PySCF, 2 runs (22 to 23 atoms): 660 to 1,191 s each on 8 vCPUs (AMD EPYC).", "ωB97X-D3(BJ) relaxations and vibrations, and single points in four functionals, in PySCF, 2 runs (5 to 6 atoms): 15 to 31 s each on 4 vCPUs (AMD EPYC).", "search for a reaction's path, with the learned potential OrbMol-v2, 2 runs (28 atoms): 654 to 1,151 s each on 16 vCPUs (AMD EPYC, Intel Xeon).", "ωB97X-D3(BJ) saddle search and vibrations, and single points in four functionals, in PySCF (28 atoms): 2,274 s on 8 vCPUs (AMD EPYC).", "CCSD(T) in a triple-zeta basis, and MP2 in that and a quadruple-zeta one, in PySCF, 2 runs (22 to 23 atoms): 2,165 to 2,787 s each on 32 vCPUs (AMD EPYC).", "CCSD(T) in a triple-zeta basis, and MP2 in that and a quadruple-zeta one, in PySCF, 2 runs (5 to 6 atoms): 7 to 21 s each on 4 vCPUs (AMD EPYC)."]}